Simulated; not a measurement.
{"formula": "FePTe", "space_group": "P2_1/c", "property": "Bader charges", "method": {"name": "r²SCAN, with Bader's analysis of the density", "program": "our DFT code", "known_error": "In our tests on over 100 crystals, our DFT code's and VASP's mean charges of an element differed by 0.01 e in the median, and by about 0.3 e at most, in perchlorates, where our DFT code's match a calculation with all the electrons."}, "notes": ["A Bader charge is not an oxidation state: in a salt it's usually smaller, and in an alloy it also counts how the atoms share the space.", "Our own script averages the atoms' charges, and gives any maximum of the density on a bond between two like atoms of a non-metal or metalloid to those atoms.", "The values leave out spin–orbit coupling."], "caution": "The crystal's structure or ground state is in some doubt; see the notes after the results.", "structure": {"cell": {"a": 6.048, "b": 5.938, "c": 6.032, "beta": 113.32}, "sites": [["Fe", "4e", 0.2956, 0.0172, 0.2959], ["P", "4e", 0.361, 0.1459, 0.6624], ["Te", "4e", 0.1563, 0.6246, 0.3602]], "relaxed_in": "r²SCAN", "starting_structure": "a guess, made by putting other elements into a known structure and scaling its cell"}, "values": {"mean_charges_e": {"Fe": 0.31, "P": -0.33, "Te": 0.02}, "mean_basin_volumes_Å3": {"Fe": 10.6, "P": 16.5, "Te": 22.6}}, "ground_state": {"method": "r²SCAN", "program": "our DFT code", "energy_above_hull_meV_per_atom": 74, "magnetic_order": "none"}, "notes_on_the_results": {"notes": ["The remaining notes are on the crystal's structure and ground state.", "The crystal's relaxation moved far from the starting structure.", "Without spin–orbit coupling, a narrow gap in r²SCAN of a compound of Sb, Te, Hg or Tl can be too wide as well as too narrow."]}, "run_times": {"this_property": ["Our DFT code, r²SCAN single point with Bader charges (12 atoms, 192 k-points): 52 s on 4 vCPUs (AMD EPYC)."]}}